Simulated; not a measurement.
{"film": "amorphous In–Ga oxide (In:Ga = 2:1)", "defect": "a doubly ionised oxygen vacancy", "series": "Oxygen vacancies in whole cells of amorphous In–Ga–Zn oxides, from film to film", "method": "Plane-wave PAW DFT in our DFT code, at the one k-point (¼, ¼, ¼) and at the film's own fixed lattice. r²SCAN found the structures, with the middle of a smooth cutoff at 330 eV in the searches and then at 540 eV. HSE06, DD-PBE0 and HISS are single points at those structures, at 510 eV. DD-PBE0 has 1/ε∞ = 0.259 of exact exchange, by the film's calculated ε∞, and HISS is a double range-separated hybrid. An even number of electrons was relaxed without spin, and then tested for a lower magnetic state in r²SCAN, but not in the hybrids. \"HSE06, relaxed\" has each structure converged again in HSE06. The search alone was at the k-point (½, ½, ½). A site is named by the metals about its O in the perfect film. A vacancy's site is the O's place that is left over when all O are matched to those by the least movement. The vacancy was relaxed at every O, and again with each near O halfway into it. Further starts came from a learned potential, which relaxed nine hard shakes at every O, and annealed the 16 lowest sites for 16 ps at up to 900 K. The neutral vacancy was relaxed at every O and about the lowest ionised forms, with metals drawn together, but had no anneal of its own, which may raise the level. A neutral form counts only if it keeps its electrons, though one that gives them to the conduction band may lie lower. A minimum or a hop wasn't kept if its atoms that move over 0.5 Å (16 or more, for a neutral form) form a chain across the cell, and so join their own images. A glass can relax for good when it's disturbed. So at low or limiting minima the defect was undone and the film relaxed, and any gain of over 0.05 eV was added back there, and at each minimum that is nearer to that film than to the first. That test can miss a gain, so a low site may still owe some of its depth to one. It can also find a gain that a form hadn't taken, which puts that form too high. A vacancy's O was put back in its own place and in other holes, 24 of them for the lowest sites. Hops between those minima were then tried in rounds, the likeliest to carry the flow first, by nudged elastic bands, and each saddle was converged and relaxed down both sides. It gets the lesser of their gains, and lies no lower than either. A converged elastic band also joins its own ends, at its top, and a low one that failed to was run longer, with twice the images. A band can step over a narrow saddle or a gain, or pass through a minimum or a hop that spans the cell, and so may join its ends too low. A minimum's chain across the cell was counted from the first film. But once the search had ended, up to two refused minima of charge +2 were tested further, if they lay over 0.05 eV under the lowest and had no chain as counted from a film that had relaxed for good. Each was kept if it stayed that low after more tests for a gain, and also after allowing for its change against plain vacancies in a cell four times as large. A gain that those tests found was also added back at any kept minimum that is nearer to its film than to every earlier one. The long-range barrier is the top of the lowest way that was found from a site to its own periodic image, over the cell's lowest site, without the zero-point energy. The diffusivity D is that of one defect in equilibrium on the whole periodic network, as the mean of three axes. The search aims at the lowest way in any direction, so D is often that of one channel, which repeats from cell to cell. Rates are from harmonic transition-state theory with quantum modes and no thermal expansion, times Skodje and Truhlar's tunnelling factor for a parabolic barrier. A prefactor is one saddle's rate divided by exp(−barrier/kT), so it includes the zero-point energy, which the barrier leaves out. Every method's rate has r²SCAN's prefactor, in which any other mode within 15 cm⁻¹ of zero counts as 15. The modes are the whole cell's, at the search's settings. A site's share of the time includes its vibrations' free energy, and a rate from the lowest site counts only for that site's share. Only the sites and saddles that matter most were converged at 540 eV, and have their own hybrids and modes. The rest keep the search's energies, moved as those moved on average, though a hybrid can reorder them by a few tenths of an eV. A linear fit of ours, of the hybrids' energies to interatomic distances, then picked any further minima of charge +2 that a hybrid might put under the lowest, and up to three of those were converged too. One was passed over if it lay in another relaxed film, or if its own or a neighbour's undoing showed a gain in r²SCAN, or by that fit one of over half its depth in a hybrid. No value is the fit's. It also picked saddles to converge, where their assumed heights made a hybrid's way across seem too low or too high. A step's free energy is never taken as lower than that of either end. Where unconverged minima more than halved D in that way, the weightiest were converged too. A missed hop would make D too low, and a missed deeper site too high. A real film also has rarer and deeper sites than one cell, and other defects that trap, so fewer defects should move more slowly there. A formation energy has the Fermi level at the same method's conduction edge, with the atoms at rest, counts O from ½O₂ and H from ½H₂, and has Kumagai and Oba's correction for a charge's images, as the mean over the cell's converged structures at that charge. The level is the Fermi level at which the lowest forms that were found at the two charges tie, wherever they lie in the cell. It's counted from that edge, so one in the gap is negative. D is the vacancy's, as the net flow of O that it carries, and not a tracer's. D at the edge is for the Fermi level at the conduction edge, if the ionised vacancy freely becomes the cell's lowest neutral one, which is assumed not to move. That one's hops would raise it, and a lower neutral form would lower it. It leaves out the charge +1, and the change in vibrations between those two. In, Ga and Zn count as bonded to O within 2.65, 2.35 and 2.5 Å, and to H within 2.45, 2.2 and 2.25. A bond to O is broken or made if it passes that by 0.15 Å on both sides.", "film's_making": "The film is modelled by 8 cubic, periodic and stoichiometric cells of 180 atoms, with no surface and no hydrogen of their own. A learned potential cooled each from a melt, at 10 K/ps from 1,900 to 700 K, at no pressure. r²SCAN relaxed the cells to zero pressure, though a cube keeps a shear stress of about 1 GPa, and aged them: it put a vacancy (neutral, and +2) or a proton at each O, or a hydride beside each metal atom, relaxed, undid that and relaxed again, and kept any form that was over 0.04 eV lower with no O–O or metal–metal bond. A wider search can still find lower ones. A sputtered or ALD film isn't made so, and its structure may differ.", "known_errors": "An ionised vacancy's change fills much of so small a cell, so one cell's figures are rough. In six cells of different compositions, r²SCAN's search went on with more starts at every O, about 65% more hops and a longer anneal at 1,000 K. That found a lower way across in three, by 0.10 to 0.32 eV, and moved the barrier by 0.13 eV (root mean square; 9%) and D at 300 °C by 0.9 of a decade. In 12 cells the lowest site and the two weightiest saddles were converged again in a cell eight times as large, in r²SCAN at the lower cutoff and with no new search. The heights of 19 saddles moved by 0.27 eV (root mean square; 19% of the mean barrier), and by up to 0.8, while 5 didn't converge. None of those cells was of lowered density. A minimum that is nearer to several relaxed films than to the first takes the greatest of their gains, which may be too much. At the search's own sites every method takes r²SCAN's gain, which the lowest has in about a third of the cells. Some of a site's depth in a hybrid may be a gain of the film's that r²SCAN lacks. The remaining tests were of single hops in such films. At the full cutoff and with opposite finite differences, 12 hops' r²SCAN prefactors moved by 0.08 of a decade (root mean square; 20%), but the harmonic approximation itself wasn't tested. At the same structures, 31 r²SCAN barriers differed in VASP by 0.05 eV (root mean square; 6%). Against the RPA at the same structures, 36 barriers of defects with H were on average 12% lower in r²SCAN, and 7 to 8% in HSE06 and DD-PBE0, while HISS's scattered by 12%. For 24 of bare vacancies, the root mean square difference was 5% in HSE06 and DD-PBE0, 10% in r²SCAN and 14% in HISS.", "lab_check": "We found no measured barrier or rate that is known to be this defect's, so these values are unchecked. Models of films' anneals and transistors' drift that were built on like calculations have missed their tests against measurements.", "cell": {"name": "cell 3", "atoms": "In48 Ga24 O108", "side_Å": 13.19, "film's_density_g/cm³": 6.44, "defects_per_cm³": "4e+20"}, "search": "792 relaxations and 630 tried hops gave 441 minima and 275 saddles that were kept. Of those, 3 sites and 9 tops were converged at 540 eV and kept, which in r²SCAN at 300 °C have 96% of the defect's time and 78% of the resistance. The main ones are given.", "lowest_sites": [{"site": "O 133 (InGa2)", "film's_change": {"furthest_move": "O by 1.68 Å", "move_over_0.5_Å": "5 O and 1 Ga", "bonds_broken": "5 In–O and 1 Ga–O", "bonds_made": "6 In–O and 2 Ga–O"}, "over_the_lowest_eV": {"r²SCAN": 0.0, "HSE06": 0.0, "DD-PBE0": 0.0, "HISS": 0.0, "HSE06, relaxed": 0.0}, "share_of_the_defect's_time_in_r²SCAN": {"100 °C": "98%", "400 °C": "66%"}}, {"site": "O 133 (InGa2)", "film's_change": {"furthest_move": "O by 1.66 Å", "move_over_0.5_Å": "7 O and 3 Ga", "bonds_broken": "6 In–O and 3 Ga–O", "bonds_made": "6 In–O and 5 Ga–O"}, "over_the_lowest_eV": {"r²SCAN": 0.26, "HSE06": 0.29, "DD-PBE0": 0.29, "HISS": 0.36, "HSE06, relaxed": 0.28}, "share_of_the_defect's_time_in_r²SCAN": {"100 °C": "0%", "400 °C": "1%"}}], "lowest_way_across_in_r²SCAN": {"steps": 19, "sites": "O 130 (In2Ga), O 112 (In4), O 90 (In2Ga), O 89 (In2Ga), O 171 (In3Ga), O 102 (InGa2), O 128 (In2Ga), O 83 (In4), O 129 (In4), O 130 (In2Ga)"}, "limiting_steps": [{"step": "one O shifts, by under 1.5 Å", "top": "a saddle", "sites": ["In2Ga", "In3Ga"], "O_moves_Å": 1.31, "film's_change": {"furthest_move": "O by 1.31 Å", "move_over_0.5_Å": "1 O", "bonds_broken": "1 In–O", "bonds_made": "2 In–O and 1 Ga–O"}, "moving_O's_metals": "Ga at 1.89 Å (5 O), In at 2.07 Å (5 O)", "atoms_within_3.5_Å_of_the_moving_O_xyz": "O 0.00 0.00 0.00; Ga 1.80 -0.55 0.21; In -1.66 -0.16 -1.23; In -0.18 -2.67 0.40; O 1.51 -2.15 -0.80; O -2.55 1.03 0.40; O 2.51 0.63 -1.13; O 1.26 -1.77 1.82; O 0.13 -0.28 -2.88; O 0.16 0.80 2.84; In 0.92 1.61 -2.31; O -1.94 -2.15 -0.67; O 2.80 0.35 1.60; In -1.84 0.40 2.72; Ga 1.28 -1.70 -2.56; Ga 1.61 -0.31 3.08", "imaginary_wavenumber_cm⁻¹": 150, "over_the_lowest_site_eV": {"r²SCAN": 1.11, "HSE06": 1.35, "DD-PBE0": 1.37, "HISS": 1.67, "HSE06, relaxed": 1.35}, "prefactor_from_r²SCAN's_lowest_site_THz": {"100 °C": 330.0, "200 °C": 240.0, "300 °C": 200.0, "400 °C": 180.0}, "share_of_the_network's_resistance_in_r²SCAN": {"100 °C": "34%", "400 °C": "34%"}, "sets_the_barrier_in": ["HISS"]}, {"step": "one O shifts, by under 1.5 Å", "top": "a saddle", "sites": ["In4", "In2Ga"], "O_moves_Å": 1.13, "film's_change": {"furthest_move": "O by 1.13 Å", "move_over_0.5_Å": "1 O", "bonds_broken": "1 In–O and 1 Ga–O", "bonds_made": "1 In–O"}, "moving_O's_metals": "In at 2.05 Å (6 O), In at 2.14 Å (6 O)", "atoms_within_3.5_Å_of_the_moving_O_xyz": "O 0.00 0.00 0.00; In -0.23 0.23 -2.02; In -1.62 0.13 1.38; Ga 0.87 -2.04 1.08; O -0.29 -1.26 2.36; In 0.79 2.60 0.40; O -0.14 1.71 2.17; O 2.23 -0.74 1.62; O 1.90 0.23 -2.24; In 2.92 -0.66 -0.46; O 0.60 2.46 -1.74; O -2.22 1.23 -1.96; O -2.96 -1.28 0.20; O -1.46 -1.57 -2.44; O -0.45 -3.22 -0.03; In 1.07 0.35 3.27; O 2.22 -2.71 -0.09", "imaginary_wavenumber_cm⁻¹": 135, "over_the_lowest_site_eV": {"r²SCAN": 1.1, "HSE06": 1.34, "DD-PBE0": 1.37, "HISS": 1.71, "HSE06, relaxed": 1.35}, "prefactor_from_r²SCAN's_lowest_site_THz": {"100 °C": 290.0, "200 °C": 190.0, "300 °C": 150.0, "400 °C": 130.0}, "share_of_the_network's_resistance_in_r²SCAN": {"100 °C": "23%", "400 °C": "9%"}, "sets_the_barrier_in": ["r²SCAN", "HSE06", "DD-PBE0", "HSE06, relaxed"]}, {"step": "the film rearranges about the defect", "top": "a saddle", "sites": ["In2Ga"], "O_moves_Å": 1.08, "film's_change": {"furthest_move": "O by 1.18 Å", "move_over_0.5_Å": "3 O", "bonds_broken": "4 In–O", "bonds_made": "1 In–O"}, "moving_O's_metals": "In at 2.08 Å (6 O), In at 2.14 Å (5 O), In at 2.16 Å (6 O)", "atoms_within_3.5_Å_of_the_moving_O_xyz": "O 0.00 0.00 0.00; In -1.54 0.17 1.38; In 1.40 1.37 0.85; In 0.67 -0.52 -1.98; O 2.72 -0.03 -0.10; O -0.25 1.67 2.32; O 0.48 1.49 -2.42; In -1.16 2.35 -1.44; O -2.12 2.12 0.41; O -1.42 -1.50 -2.34; O 1.86 -2.32 -1.79; In 2.76 -2.10 0.26; O -3.45 -0.20 0.51", "imaginary_wavenumber_cm⁻¹": 45, "over_the_lowest_site_eV": {"r²SCAN": 1.05, "HSE06": 1.11, "DD-PBE0": 1.13, "HISS": 1.28}, "prefactor_from_r²SCAN's_lowest_site_THz": {"100 °C": 100.0, "200 °C": 86.0, "300 °C": 79.0, "400 °C": 75.0}, "share_of_the_network's_resistance_in_r²SCAN": {"100 °C": "21%", "400 °C": "16%"}, "notes": ["Here, a run in relaxed HSE06 failed."]}], "long-range_barrier_eV": {"r²SCAN": 1.1, "HSE06": 1.34, "DD-PBE0": 1.36, "HISS": 1.67, "HSE06, relaxed": 1.35}, "its_range_across_methods": {"eV": 0.57, "percent_of_their_mean": 42}, "that_barrier_plus_the_lowest_site's_formation_energy_eV": {"r²SCAN": 2.27, "HSE06": 2.44, "DD-PBE0": 3.15, "HISS": 3.6, "HSE06, relaxed": 2.51}, "plainly_relaxed_vacancies_over_the_lowest_site_in_r²SCAN_eV": {"least": 0.27, "median": 1.62}, "level_(+2/0)_between_the_lowest_forms,_from_the_conduction_edge_eV": {"r²SCAN": 0.49, "HSE06": 0.37, "DD-PBE0": 0.04, "HISS": 0.15, "HSE06, relaxed": 0.34}, "diffusivity": {"100 °C": {"log10_of_D_in_cm²/s": {"r²SCAN": -14.4, "HSE06": -17.4, "DD-PBE0": -17.7, "HISS": -22.1, "HSE06, relaxed": -17.5}, "range_in_decades": 7.7, "log10_of_D_at_the_edge": "the same"}, "200 °C": {"log10_of_D_in_cm²/s": {"r²SCAN": -11.4, "HSE06": -13.7, "DD-PBE0": -13.9, "HISS": -17.4, "HSE06, relaxed": -13.8}, "range_in_decades": 5.9, "log10_of_D_at_the_edge": {"r²SCAN": -11.4, "HSE06": -13.7, "DD-PBE0": -14.0, "HISS": -17.4, "HSE06, relaxed": -13.8}}, "300 °C": {"log10_of_D_in_cm²/s": {"r²SCAN": -9.6, "HSE06": -11.3, "DD-PBE0": -11.5, "HISS": -14.3, "HSE06, relaxed": -11.3}, "range_in_decades": 4.7, "log10_of_D_at_the_edge": {"r²SCAN": -9.6, "HSE06": -11.3, "HISS": -14.3, "HSE06, relaxed": -11.3}}, "400 °C": {"log10_of_D_in_cm²/s": {"r²SCAN": -8.3, "HSE06": -9.6, "DD-PBE0": -9.8, "HISS": -12.1, "HSE06, relaxed": -9.6}, "range_in_decades": 3.8, "log10_of_D_at_the_edge": {"r²SCAN": -8.3, "HSE06": -9.6, "DD-PBE0": -9.9, "HISS": -12.1, "HSE06, relaxed": -9.6}}}, "Arrhenius_fit_of_D": {"activation_energy_eV": {"r²SCAN": 1.01, "HSE06": 1.29, "DD-PBE0": 1.32, "HISS": 1.65, "HSE06, relaxed": 1.3}, "log10_of_D0_in_cm²/s": {"r²SCAN": -0.7, "HSE06": 0.1, "DD-PBE0": 0.1, "HISS": 0.3, "HSE06, relaxed": 0.1}}, "notes": ["The defect was undone at 46 minima of charge +2, and the film gained under 0.05 eV at each.", "At 1 of the converged sites and tops the run in relaxed HSE06 failed or moved away, so the HSE06 single point stands in, plus the others' mean change on relaxing."], "run_times": ["rough r²SCAN relaxations of a search, in our DFT code, 194 runs (180 atoms): 59 to 2,192 s each on 4 vCPUs (AMD EPYC, Intel Xeon).", "rough r²SCAN searches for saddles, from guesses or nudged elastic bands, with their descents, in our DFT code, 510 runs (179 atoms): 112 to 5,985 s each on 4 vCPUs (AMD EPYC, Intel Xeon).", "rough r²SCAN nudged elastic bands with twice the images, and their saddles and descents, in our DFT code, 2 runs (179 atoms): 820 to 894 s each on 8 vCPUs (AMD EPYC).", "r²SCAN relaxation and single point, in our DFT code, 3 runs (179 atoms): 224 to 574 s each on 8 vCPUs (AMD EPYC, Intel Xeon).", "single points in HSE06, DD-PBE0, HISS, with the search for lower states, in our DFT code, 12 runs (179 atoms): 43 to 72 s each on one H100.", "HSE06 relaxation and single point, in our DFT code, 3 runs (179 atoms): 22 to 42 s each on one H100.", "the whole cell's rough r²SCAN force constants, by finite differences, in our DFT code, 12 runs (179 atoms): 142 to 210 s each on one H100.", "r²SCAN saddle search and single point, in our DFT code, 9 runs (179 atoms): 286 to 805 s each on 8 vCPUs (AMD EPYC, Intel Xeon).", "HSE06 saddle search and single point, in our DFT code, 8 runs (179 atoms): 30 to 43 s each on one H100.", "the molecule O₂ in each method, in our DFT code (2 atoms): 82 s on one H200."]}